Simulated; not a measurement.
{"material": "Immm Nb₃B₄(001) on P-3m1 La₂O₃(0001)", "family": "metals on semiconductors and insulators", "design": {"substrate": "La2O3", "film": "Nb3B4", "fit": 1}, "method": "One abrupt interface between two stoichiometric slabs in vacuum, at 0 K, with the film strained to the substrate. Indices are on the axes of each space group's standard setting. Each crystal was relaxed beforehand in r²SCAN+rVV10 in VASP. The learned potential PET-MAD ranked its faces and endings, and with D3 chose the arrangement, and but for magnetic metals and some other magnets set the film's thinning and inner displacements and each slab's far face, which DFT holds as they are. r²SCAN+rVV10 in our DFT code (PAW, 480 eV, dipole correction) relaxed up to 6 Å on each side of the interface, and the same atoms of each slab alone, for up to three pairs of endings. The values are those of the pair with the highest work of separation less the cost of its two cuts, which is the potential's less what the bare slabs gain in DFT. Band edges are those of the unstrained bulk crystals in HSE06, plus any spin–orbit shift from r²SCAN in VASP, lined up by the atoms' potentials in each slab's middle, and followed to the interface along any field there.", "check_against_measurements": {"summary": "The barriers were compared with published measurements on 249 pairs, whatever face was measured and with a pair's two barriers related by its measured gap, and were 0.45 eV off for electrons and 0.53 for holes (root mean square), with the largest misses on wide gaps. Their differences between two substrates under one metal beat predicting none, though for electrons only narrowly without the gaps of over 5 eV, but those between two metals on one substrate didn't: they were 0.44 eV off against 0.38, though 70% of those measured at 0.2 eV or more had the right sign. The works were compared with those of 62 pairs, mostly from liquid drops on ceramics or glass and then raised by 28% (the median by which the solid metals' calculated surface energies exceed their liquids' measured surface tensions), and were 0.76 J/m² too high on average, most of all on nitrides, SiC and diamond, and their differences were worse than predicting none (1.04 against 0.54 J/m²). The dipole is unchecked. Where two metals' barriers were calculated to differ by 0.65 eV or more, the measured difference was typically a third of that, so a ranking of metals is the calculation's, and may not hold in real contacts. The 25 electron barriers that were calculated at 0.6 eV or less, with 1.5 eV or more for holes, were 0.5 eV too low on average. About a fifth of the library was added after this comparison: most of its magnets, ordered alloys and semimetals, every crystal of over 24 atoms, and those with Pr, Nd or a noble gas. Eleven electron barriers with those metals, seven of them Cr's, were then 0.77 eV off, or 0.43 without Cr on BN, which was 2.2 eV too low. Three more were stopped unfinished.", "properties": {"electron barrier": {"bar": "missed, with an error in a change of substrate of 0.63 eV, against a bar of 0.40 and 1.31 for predicting no change", "least_change_taken_as_resolved": "0.65 eV"}, "hole barrier": {"bar": "missed, with an error in a change of substrate of 0.80 eV, against a bar of 0.40 and 1.71 for predicting no change", "least_change_taken_as_resolved": "0.8 eV"}}, "failed": {"a barrier's change between two metals on one substrate": "an error of 0.44 eV, against a bar of 0.40 and 0.38 for predicting no change", "work of separation": "an error in a change of 1.04 J/m², against a bar of 0.45 and 0.54 for predicting no change"}}, "known_limit": "Against measurements of liquid metals on crystals with a gap, this method's works of separation did worse than predicting no change. They are those of ideal, clean faces, and can be many times the measured ones, above all on diamond, SiC and nitrides.", "warnings": ["Nothing tests how far the two crystals would react in time, or whether this interface could be grown. Other faces, endings or oxygen contents can give very different values."], "substrate": {"formula": "La2O3", "space_group": "P-3m1", "lattice_lengths_A": [3.924, 3.924, 6.077], "face": "(0001)", "cells_in_the_ending": 1, "outer_planes_before_relaxing": "O, La at 0.7 Å, O at 2.1 Å", "on_the_relaxed_bare_face": "each element's outermost atom lies at a depth of 0.0 Å for O and 0.6 Å for La", "hse06_gap_eV": 5.27, "r2scan_rvv10_gap_without_spin_orbit_coupling_eV": 4.18, "spin_orbit_coupling_included": true, "bare_ionisation_energy_eV": 6.37, "bare_electron_affinity_eV": 1.09}, "film": {"formula": "Nb3B4", "space_group": "Immm", "lattice_lengths_A": [3.141, 3.298, 14.069], "face": "(001)", "cells_in_the_ending": 1, "outer_planes_before_relaxing": "Nb, B at 0.7 Å, B at 1.7 Å, Nb at 2.6 Å", "on_the_relaxed_bare_face": "each element's outermost atom lies at a depth of 0.0 Å for Nb and 0.6 Å for B", "note": "The lattice lengths are the unstrained crystal's, and the bare levels the strained film's.", "bare_work_function_eV": 3.8}, "fit": "6 cells of Nb₃B₄(001) on 5 of La₂O₃(0001), with [010] along [1-100], in 66.7 Å² and 159 atoms; the film is strained by +4.1% and +3.0% in the plane and −1.4% along its normal", "values": {"electron_barrier_eV": 1.34, "hole_barrier_eV": 3.93, "work_of_separation_J_per_m2": 2.27, "shortest_distance_across_A": 2.1, "interface_dipole_eV": 1.36}, "standard_errors": {}, "definitions": {"electron_barrier_eV": "The substrate's conduction edge less the Fermi level.", "hole_barrier_eV": "The Fermi level less the substrate's valence edge.", "work_of_separation_J_per_m2": "The energy to part the interface into two relaxed slabs, with the film still strained.", "shortest_distance_across_A": "The shortest distance between an atom of the substrate and one of the film.", "interface_dipole_eV": "How far joining raises the film's levels against the substrate's, from where a common vacuum level puts them."}, "search": ["the learned potential PET-MAD, with D3's dispersion, relaxed 32 placings, and has a work of separation of 2.45 J/m² for this one", "La₂O₃ ends, before relaxing and in one cell of its face, in O, La at 0.7 Å, O at 2.1 Å", "Nb₃B₄ ends, before relaxing and in one cell of its face, in Nb, B at 0.7 Å, B at 1.7 Å, Nb at 2.6 Å"], "other_endings": [], "bonding": "shortest distance across 2.10 Å (Nb–O, the film's atom first); contacts within 1.17 times their covalent radii and 0.7 Å of both atoms' shortest: Nb–O 10.5 per nm² at 2.10–2.48 Å, Nb–La 1.5 per nm² at 3.11 Å, B–La 3.0 per nm² at 3.33 Å", "structure": {"cell_A": [[0.0, 6.797, 0.0], [-9.81, -3.398, 0.0], [0.0, 0.0, 44.8]], "symbols": "O La O La O O La O La O O La O La O O La O La O O La O La O O La O La O O La O La O O La O La O O La O La O O La O La O O La O La O O La O La O O La O La O O La O La O O La O La O Nb B B Nb B B Nb Nb B B Nb B B Nb Nb B B Nb B B Nb Nb B B Nb B B Nb Nb B B Nb B B Nb Nb B B Nb B B Nb Nb B B Nb B B Nb Nb B B Nb B B Nb Nb B B Nb B B Nb Nb B B Nb B B Nb Nb B B Nb B B Nb Nb B B Nb B B Nb", "substrate_atoms": 75, "positions_from_the_learned_potential_A": [[-7.85, 2.26, 7.15], [-5.89, 1.13, 7.78], [-7.85, 0.01, 9.31], [-7.85, 2.26, 10.81], [-5.88, 1.13, 11.48], [-7.85, 2.27, 13.25], [-5.89, 1.13, 13.91], [-7.85, 0.0, 15.4], [-7.85, 2.27, 16.89], [-5.89, 1.13, 17.54], [-7.85, 2.26, 19.33], [-5.86, 1.16, 19.94], [-7.85, 0.08, 21.61], [-7.85, 2.37, 22.75], [-6.03, 1.25, 24.01], [-3.93, 2.26, 7.15], [-1.96, 1.13, 7.78], [-3.92, 0.01, 9.31], [-3.93, 2.26, 10.81], [-1.96, 1.13, 11.48], [-3.92, 2.27, 13.25], [-1.96, 1.13, 13.91], [-3.92, 0.0, 15.4], [-3.92, 2.27, 16.89], [-1.96, 1.13, 17.54], [-3.87, 2.26, 19.36], [-1.92, 1.11, 19.98], [-3.96, 0.07, 21.71], [-3.8, 2.24, 23.04], [-1.72, 1.08, 23.66], [-5.89, -1.14, 7.15], [-3.93, 4.53, 7.78], [-5.88, 3.4, 9.31], [-5.89, -1.13, 10.81], [-3.92, 4.53, 11.48], [-5.89, -1.13, 13.25], [-3.92, 4.53, 13.91], [-5.89, 3.4, 15.4], [-5.89, -1.13, 16.89], [-3.92, 4.53, 17.54], [-5.88, -1.13, 19.37], [-3.97, 4.51, 19.98], [-5.92, 3.28, 21.43], [-5.97, -0.92, 23.11], [-4.17, 4.48, 23.66], [-0.0, 2.26, 7.15], [-7.85, -2.27, 7.78], [-9.81, -3.39, 9.31], [-0.0, 2.26, 10.81], [-7.85, -2.26, 11.48], [-0.0, 2.27, 13.25], [-7.85, -2.27, 13.91], [0.0, 0.0, 15.4], [-0.0, 2.27, 16.89], [-7.85, -2.27, 17.54], [-0.0, 2.27, 19.37], [-7.85, -2.27, 19.94], [-9.77, 3.3, 21.42], [-9.73, -0.93, 23.1], [-7.85, -2.28, 23.66], [-1.96, 5.66, 7.15], [-0.0, 4.53, 7.78], [-1.96, 3.4, 9.31], [-1.96, 5.66, 10.81], [-9.81, 1.13, 11.48], [-1.96, 5.66, 13.25], [-0.0, 4.53, 13.91], [-1.96, 3.4, 15.4], [-1.96, 5.66, 16.89], [-0.0, 4.53, 17.54], [-2.01, 5.66, 19.36], [-0.02, 4.56, 19.94], [-1.93, 3.48, 21.71], [-2.1, 5.64, 23.05], [-9.67, 1.25, 24.0], [-2.93, 2.76, 37.65], [-4.57, 4.46, 36.98], [-2.94, 4.46, 36.05], [-4.57, 2.76, 35.18], [-6.21, 4.46, 34.28], [-4.57, 1.07, 33.32], [-6.2, 2.77, 32.62], [-4.57, 4.47, 30.8], [-2.93, 2.77, 30.11], [-4.57, 2.77, 29.16], [-2.94, 1.07, 28.25], [-4.57, 2.78, 27.37], [-6.22, 2.83, 26.51], [-4.75, 1.09, 25.78], [-2.93, -0.63, 37.65], [-4.57, 1.06, 36.98], [-2.94, 1.06, 36.05], [-4.57, -0.63, 35.18], [-6.21, 1.07, 34.28], [-4.57, 4.46, 33.32], [-6.2, -0.63, 32.62], [-4.57, 1.07, 30.8], [-2.94, -0.63, 30.11], [-4.57, -0.63, 29.15], [-2.94, 4.46, 28.25], [-4.57, -0.65, 27.35], [-6.21, -0.7, 26.41], [-4.47, 4.46, 25.71], [-6.2, 2.76, 37.65], [-7.84, -2.34, 36.98], [-6.21, 4.46, 36.05], [-7.84, 2.76, 35.18], [-9.48, -2.33, 34.28], [-7.84, 1.07, 33.32], [-9.47, 2.77, 32.62], [-7.84, -2.33, 30.8], [-6.2, 2.77, 30.11], [-7.84, 2.76, 29.16], [-6.21, 1.06, 28.25], [-7.84, 2.76, 27.38], [-9.46, 2.83, 26.51], [-7.83, 1.09, 25.68], [-6.2, -0.63, 37.65], [-7.84, 1.06, 36.98], [-6.21, 1.06, 36.05], [-7.84, -0.63, 35.18], [-9.48, 1.07, 34.28], [-7.84, -2.33, 33.32], [-9.47, -0.63, 32.62], [-7.84, 1.07, 30.8], [-6.2, -0.63, 30.11], [-7.84, -0.63, 29.14], [-6.21, 4.48, 28.25], [-7.84, -0.64, 27.33], [-9.47, -0.7, 26.41], [-7.84, -2.36, 25.71], [-9.47, 2.76, 37.65], [-1.3, 1.06, 36.98], [-9.48, -2.33, 36.05], [-1.3, 6.16, 35.18], [-2.94, 1.07, 34.28], [-1.3, 4.46, 33.32], [-2.93, -0.63, 32.62], [-1.3, 1.07, 30.8], [-9.48, 2.77, 30.11], [-1.3, 6.17, 29.16], [-9.47, 1.06, 28.25], [-1.3, 6.18, 27.37], [-2.93, -0.64, 26.42], [-1.12, 4.49, 25.78], [-9.47, -0.63, 37.65], [-1.3, 4.46, 36.98], [-9.48, 1.06, 36.05], [-1.3, 2.76, 35.18], [-2.94, 4.46, 34.28], [-1.3, 1.07, 33.32], [-2.93, 2.77, 32.62], [-1.3, 4.47, 30.8], [-9.47, -0.63, 30.11], [-1.3, 2.76, 29.15], [-9.48, -2.32, 28.25], [-1.3, 2.75, 27.35], [-2.94, 2.76, 26.42], [-1.4, 1.06, 25.71]], "relaxed_positions_A": [[-7.85, 2.26, 7.15], [-5.89, 1.13, 7.78], [-7.85, 0.01, 9.31], [-7.85, 2.26, 10.81], [-5.88, 1.13, 11.48], [-7.85, 2.27, 13.25], [-5.89, 1.13, 13.91], [-7.85, 0.0, 15.4], [-7.85, 2.27, 16.89], [-5.89, 1.13, 17.54], [-7.85, 2.27, 19.29], [-5.87, 1.17, 19.98], [-7.85, 0.12, 21.54], [-7.85, 2.36, 22.81], [-6.01, 1.23, 23.98], [-3.93, 2.26, 7.15], [-1.96, 1.13, 7.78], [-3.92, 0.01, 9.31], [-3.93, 2.26, 10.81], [-1.96, 1.13, 11.48], [-3.92, 2.27, 13.25], [-1.96, 1.13, 13.91], [-3.92, 0.0, 15.4], [-3.92, 2.27, 16.89], [-1.96, 1.13, 17.54], [-3.87, 2.27, 19.34], [-1.92, 1.1, 20.02], [-3.98, 0.09, 21.64], [-3.77, 2.26, 23.06], [-1.68, 1.08, 23.61], [-5.89, -1.14, 7.15], [-3.93, 4.53, 7.78], [-5.88, 3.4, 9.31], [-5.89, -1.13, 10.81], [-3.92, 4.53, 11.48], [-5.89, -1.13, 13.25], [-3.92, 4.53, 13.91], [-5.89, 3.4, 15.4], [-5.89, -1.13, 16.89], [-3.92, 4.53, 17.54], [-5.88, -1.13, 19.35], [-3.97, 4.5, 20.02], [-5.91, 3.3, 21.37], [-5.97, -0.91, 23.06], [-4.21, 4.47, 23.61], [-0.0, 2.26, 7.15], [-7.85, -2.27, 7.78], [-9.81, -3.39, 9.31], [-0.0, 2.26, 10.81], [-7.85, -2.26, 11.48], [0.0, 2.27, 13.25], [-7.85, -2.27, 13.91], [0.0, 0.0, 15.4], [0.0, 2.27, 16.89], [-7.85, -2.27, 17.54], [-0.0, 2.27, 19.35], [-7.85, -2.28, 19.98], [-9.79, 3.3, 21.37], [-9.73, -0.92, 23.06], [-7.84, -2.28, 23.58], [-1.96, 5.66, 7.15], [-0.0, 4.53, 7.78], [-1.96, 3.4, 9.31], [-1.96, 5.66, 10.81], [-9.81, 1.13, 11.48], [-1.96, 5.66, 13.25], [0.0, 4.53, 13.91], [-1.96, 3.4, 15.4], [-1.96, 5.66, 16.89], [0.0, 4.53, 17.54], [-2.01, 5.67, 19.34], [-0.02, 4.57, 19.98], [-1.91, 3.48, 21.64], [-2.11, 5.66, 23.06], [-9.68, 1.23, 23.98], [-2.94, 2.75, 37.64], [-4.57, 4.45, 36.97], [-2.94, 4.45, 36.04], [-4.58, 2.75, 35.16], [-6.21, 4.45, 34.26], [-4.57, 1.05, 33.31], [-6.21, 2.75, 32.61], [-4.57, 4.45, 30.79], [-2.94, 2.75, 30.09], [-4.57, 2.76, 29.13], [-2.94, 1.05, 28.24], [-4.57, 2.76, 27.33], [-6.23, 2.84, 26.44], [-4.76, 1.07, 25.76], [-2.94, -0.65, 37.64], [-4.57, 1.05, 36.97], [-2.94, 1.05, 36.04], [-4.58, -0.65, 35.16], [-6.21, 1.05, 34.26], [-4.57, 4.45, 33.31], [-6.21, -0.65, 32.61], [-4.57, 1.05, 30.79], [-2.94, -0.65, 30.09], [-4.57, -0.65, 29.13], [-2.93, 4.45, 28.24], [-4.57, -0.66, 27.31], [-6.22, -0.74, 26.37], [-4.49, 4.44, 25.69], [-6.21, 2.75, 37.64], [-7.84, -2.35, 36.97], [-6.21, 4.45, 36.04], [-7.85, 2.75, 35.16], [-9.48, -2.35, 34.26], [-7.84, 1.05, 33.31], [-9.48, 2.75, 32.61], [-7.84, -2.35, 30.79], [-6.21, 2.75, 30.09], [-7.84, 2.75, 29.13], [-6.21, 1.04, 28.24], [-7.85, 2.76, 27.32], [-9.47, 2.84, 26.44], [-7.84, 1.07, 25.65], [-6.21, -0.65, 37.64], [-7.84, 1.05, 36.97], [-6.21, 1.05, 36.04], [-7.85, -0.65, 35.16], [-9.48, 1.05, 34.26], [-7.84, -2.35, 33.31], [-9.48, -0.65, 32.61], [-7.84, 1.05, 30.79], [-6.21, -0.64, 30.09], [-7.84, -0.65, 29.12], [-6.21, 4.46, 28.25], [-7.84, -0.66, 27.29], [-9.46, -0.74, 26.37], [-7.84, -2.35, 25.67], [-9.48, 2.75, 37.64], [-1.3, 1.05, 36.97], [-9.48, -2.35, 36.04], [-1.31, 6.15, 35.16], [-2.94, 1.05, 34.26], [-1.3, 4.45, 33.31], [-2.94, -0.65, 32.61], [-1.3, 1.05, 30.79], [-9.48, 2.75, 30.09], [-1.3, 6.15, 29.13], [-9.48, 1.04, 28.24], [-1.31, 6.16, 27.33], [-2.94, -0.66, 26.37], [-1.12, 4.46, 25.76], [-9.48, -0.65, 37.64], [-1.3, 4.45, 36.97], [-9.48, 1.05, 36.04], [-1.31, 2.75, 35.16], [-2.94, 4.45, 34.26], [-1.3, 1.05, 33.31], [-2.94, 2.75, 32.61], [-1.3, 4.45, 30.79], [-9.48, -0.64, 30.09], [-1.3, 2.75, 29.13], [-9.48, -2.33, 28.25], [-1.31, 2.73, 27.32], [-2.94, 2.74, 26.37], [-1.39, 1.04, 25.7]], "largest_force_eV_per_A": 0.031}, "run_times": ["structure search with the learned potential PET-MAD and D3 (159 atoms): 273 s on 16 vCPUs (AMD EPYC).", "r²SCAN+rVV10 potentials and edges of a bulk crystal in our DFT code (5 atoms): 6 s on 16 vCPUs (AMD EPYC).", "HSE06 band edges of a bulk crystal in our DFT code (5 atoms): 7 s on 16 vCPUs (AMD EPYC).", "r²SCAN+rVV10 relaxation of a slab in our DFT code, 3 runs (75 to 159 atoms): 42 to 838 s each on 16 vCPUs (AMD EPYC).", "r²SCAN+rVV10 single point of a slab in our DFT code (159 atoms): 165 s on 60 vCPUs (AMD EPYC).", "r²SCAN+rVV10 single point of a slab in our DFT code, 2 runs (75 to 84 atoms): 34 to 75 s each on 16 vCPUs (AMD EPYC)."]}